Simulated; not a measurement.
{"formula": "Fr4OsO4", "space_group": "I4/m", "property": "relaxed structure and formation energy", "method": {"name": "r²SCAN+rVV10", "program": "dft", "known_error": "On compounds with a large volume per atom in our tests, it missed measured formation enthalpies by 0.06 eV per atom and volumes by 1.7% on average."}, "notes": ["A learned potential took the relaxation's first steps, and DFT finished it. No distortion of lower symmetry was looked for, except any that an order of spins or orbitals brings, so the crystal may be unstable against one.", "The values with spin–orbit coupling rest on a further run, with no atom moved and the spins started along c. All the others leave it out.", "The hull is built from a list of measured and predicted phases of these elements, in the same method. Most of those were relaxed by a learned potential and then loosely by DFT, which in a few left the potential's cell as it was.", "The formation energy is relative to bcc Fr (a calculated form, as the solid has never been made), hcp Os and O₂ molecules.", "Our list of phases has no other structure of this formula, so none was compared.", "Nearly all the compounds of Fr from which the hull is built are copies of like elements' compounds, so a missing competing phase is likelier than usual.", "Francium has no stable isotope, so this crystal is radioactive.", "Its gap is called direct or indirect in the zone of the magnetic cell, which is twice as large as the crystal's primitive cell and folds its bands.", "Without a U, the gap in r²SCAN+rVV10 of a compound with moments on an open d shell can be several times too narrow.", "With spin–orbit coupling a gap in r²SCAN+rVV10 is usually too narrow, so it needn't be nearer the real one than the gap without.", "The magnetic orders were compared without spin–orbit coupling, which is strong on Os, and can change which is lowest.", "r²SCAN+rVV10 can choose the wrong magnetic order, or give one to a crystal that really has none."], "values": {"formation_energy_eV_per_atom": -1.392, "energy_above_hull_meV_per_atom": 0, "band_gap_eV": 0.98, "gap_is_direct": false, "least_direct_gap_eV": 1.0, "density_g_per_cm3": 8.29, "volume_Å3_per_atom": 25.52, "magnetic_order": "antiferromagnetic", "kind_of_order_is_decided_in_this_method": true, "net_moment_μB_per_formula_unit": 0.0, "formation_energy_with_spin_orbit_eV_per_atom": -1.397, "band_gap_with_spin_orbit_eV": 0.83, "dimensions_of_bonding": 3, "is_polar": false, "nearest_neighbours_Å": {"Os–O": 1.9, "Fr–O": 2.87}, "neighbours": {"Fr": "5 O (4 at 2.87 to 3.12 and 1 at 3.68 Å)", "Os": "4 O at 1.90 Å [OsO₄ square]", "O": "1 Os at 1.90 Å and 5 Fr (4 at 2.87 to 3.12 and 1 at 3.68 Å)"}, "shortest_distances_of_other_pairs_Å": {"Fr–Os": 3.89, "Fr–Fr": 3.9}, "lowest_mixture_of_other_formulas": [{"formula": "Fr3OsO4", "space_group": "I4/mmm", "share_of_atoms": 0.711, "formation_energy_eV_per_atom": -1.482, "structure_is_by_analogy": true}, {"formula": "Fr2O", "space_group": "R-3m", "share_of_atoms": 0.267, "formation_energy_eV_per_atom": -1.147, "structure_is_by_analogy": true}, {"formula": "Os", "share_of_atoms": 0.022}], "energy_above_that_mixture_meV_per_atom": -33}, "structure": {"cell": {"a": 8.749, "c": 6.001}, "sites": [["Fr", "8h", 0.2025, 0.3958, 0], ["Os", "2a", 0, 0, 0], ["O", "8h", 0.0673, 0.7936, 0]], "relaxed_in": "r²SCAN+rVV10", "before_relaxation": {"source": "a guess, made by putting other elements into another crystal's structure, with its cell estimated from like compounds, by learned potentials and a fit to DFT's volumes", "space_group": "I4/m", "cell": {"a": 8.947, "c": 6.138}, "sites": [["Fr", "8h", 0.2095, 0.3878, 0], ["Os", "2a", 0, 0, 0], ["O", "8h", 0.0614, 0.7919, 0]]}}, "notes_on_the_results": {"notes": ["The relaxed crystal is itself among the listed phases, one built by analogy with a form of Cs₄OsO₄."]}, "run_times": {"relaxation_and_ground_state": ["The learned potential PET-MAD, first guess at the structure, which DFT may not use (9 atoms): 13 s on 4 vCPUs (Intel Xeon).", "r²SCAN+rVV10 single point, 5 runs: from 14 s (9 atoms, 48 k-points, light settings) to 54 s (9 atoms, 45 k-points, spin-polarised) on 4 vCPUs (Intel Xeon), summing to 2.6 min.", "r²SCAN+rVV10 single point, 5 runs (spin-polarised): from 14 s (18 atoms, 24 k-points, light settings) to 94 s (18 atoms, 108 k-points) on 16 vCPUs (Intel Xeon), summing to 2.9 min.", "r²SCAN+rVV10 relaxation (9 atoms, 96 k-points, spin-polarised, 8 steps): 80 s on 16 vCPUs (Intel Xeon).", "r²SCAN+rVV10 single point with band energies, 3 runs (18 atoms, spin-polarised): from 53 s (32 k-points, bands at 14 k-points) to 2.3 min (108 k-points, bands at 186 k-points) on 16 vCPUs (Intel Xeon), summing to 4.6 min.", "r²SCAN+rVV10+SOC single point with band energies, 2 runs (18 atoms, 32 k-points): 6.2 min (bands at 14 k-points) and 40 min (with a search for the band edges over many further k-points) on 16 vCPUs (Intel Xeon).", "Together these used 15 vCPU-hours."]}}